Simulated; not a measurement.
{"series": "Adsorption of C2H6 on metals with adsorbed O", "what_changes": "the metal, with its usual cover of O", "about": "These values are gathered from the members' own records, and the series may have further members that aren't given here. A pair of members is compared in the methods that have both. The methods disagree on it if two put it in opposite orders, each by more than any stated margin, and it's otherwise too close to tell if one is within that margin. Signs are counted likewise. A percentage is null where the mean size is within the margin. Agreement between methods doesn't show that they're right.", "quantities": [{"quantity": "adsorption energy, in eV", "methods_and_checks": ["Plane-wave PAW DFT, with one adsorbate in a periodic slab's cell. A learned potential proposed the poses, r²SCAN+rVV10 relaxed the best, and the other functionals took its lowest structure, which they relaxed again on metals and left as it was elsewhere, so another form may be lower in them. Each value is for the lowest structure found in which the adsorbate stays whole, counted from the clean slab and the free adsorbate, and is negative for binding. A member that reacted in every start, or in effect in its lowest structure, is missing. Reactions weren't searched for and no barrier was calculated, so a member with no remark on a lower product may be only metastable too. Members can also differ in their cell, as each one's coverage shows, and unlike surfaces in their slab's thickness and in how fully they're ended."], "members": [{"member": "Mo(110), with half a layer of O in threefold hollows (2×1)", "note": "0.9 per nm²; no bond to the surface; its class is unchecked against measurements", "r²SCAN+rVV10": -0.34, "rev-vdW-DF2": -0.27, "vdW-DF2": -0.25}, {"member": "Ru(0001), with a quarter layer of O in hcp hollows (2×2)", "note": "1.0 per nm²; H bonded to the surface's Ru at 2.01 Å; its class is unchecked against measurements", "r²SCAN+rVV10": -0.53, "rev-vdW-DF2": -0.41, "vdW-DF2": -0.31, "RPBE": -0.02}, {"member": "W(110), with half a layer of O in threefold hollows (2×1)", "note": "0.9 per nm²; no bond to the surface; its class is unchecked against measurements", "r²SCAN+rVV10": -0.32, "rev-vdW-DF2": -0.26, "vdW-DF2": -0.24}, {"member": "Ir(111), with a quarter layer of O in fcc hollows (2×2)", "note": "1.0 per nm²; H bonded to the surface's Ir at 2.00 Å; its class is unchecked against measurements", "r²SCAN+rVV10": -0.47, "rev-vdW-DF2": -0.36, "vdW-DF2": -0.28, "RPBE": -0.02}], "agreement": {"margin": 0.05, "all methods": {"on_each_member's_sign": {"agree": 2, "disagree": 0, "too_close_to_tell": 2}, "on_each_pair's_order": {"agree": 2, "disagree": 0, "too_close_to_tell": 4}}, "rev-vdW-DF2 against r²SCAN+rVV10": {"on_each_member's_sign": {"agree": 4, "disagree": 0}, "on_each_pair's_order": {"agree": 4, "disagree": 0, "too_close_to_tell": 2}, "mean_difference": 0.09, "mean_absolute_difference_as_percent_of_the_mean_size": 21.7, "mean_absolute_difference_in_changes_between_members_as_percent_of_their_mean_size": 28.9}, "vdW-DF2 against r²SCAN+rVV10": {"on_each_member's_sign": {"agree": 4, "disagree": 0}, "on_each_pair's_order": {"agree": 2, "disagree": 0, "too_close_to_tell": 4}, "mean_difference": 0.145, "mean_absolute_difference_as_percent_of_the_mean_size": 34.9, "mean_absolute_difference_in_changes_between_members_as_percent_of_their_mean_size": 68.4}, "RPBE against r²SCAN+rVV10": {"on_each_member's_sign": {"agree": 0, "disagree": 0, "too_close_to_tell": 2}, "on_each_pair's_order": {"agree": 0, "disagree": 0, "too_close_to_tell": 1}, "mean_difference": 0.48, "mean_absolute_difference_as_percent_of_the_mean_size": 96.0, "mean_absolute_difference_in_changes_between_members_as_percent_of_their_mean_size": 100.0}}}]}